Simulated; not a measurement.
{"subject": "Diffusion of Al along the Σ13 (320)[001] symmetric tilt boundary of Cu (fcc)", "series": ["Solutes and the host's own atoms diffusing along the Σ13 (320)[001] symmetric tilt boundary of Cu (fcc), in which the moving element changes", "Diffusion of Al along grain boundaries of Cu (fcc), in which the boundary changes", "Diffusion of Al along the Σ13 (320)[001] symmetric tilt boundary of metals, in which the host changes"], "method": "Plane-wave PAW r²SCAN in our DFT code, at a cutoff of 450 eV, with no spin–orbit coupling, zero-point energy, tunnelling or entropy. The periodic cell has 150 sites and one defect, 8.4 Å from its images. Its size is fixed, as are the atoms at its second boundary, 12.6 Å away. The perfect crystal's cell has 108 sites, and meshes that are about as dense. A learned potential proposed the defect's forms and the hops between them, some of several atoms at once, within about 4.5 Å of the boundary. An optimiser of ours then relaxed on r²SCAN's forces the forms that might be lowest, and the forms and saddles of the lowest routes, aiming at 0.03 eV/Å, on 6 k-points and with a Gaussian smearing of 0.25 eV. Those runs had no spin. It passed by those of the host's hops that the potential, corrected by the case's DFT results, put about 0.3 eV or more under their route's top. For some lesser hop it found only a path that stays under the route's top, and no saddle. Hops in which atoms pass from site to site in a ring round the cell were left out. Each relaxed hop was traced from end to end, in steps that move no atom by more than about 1 Å, so a short one may have no points but its ends and its top. No frequencies were calculated. Each energy is a single point on 35 k-points, with a search for lower electronic states, extrapolated from a smearing of 0.15 eV. There the program solves a few k-points and interpolates to the rest, and the search's trials take a coarser mesh. The other methods are such single points on r²SCAN's deciding structures, on 35 k-points, scaled to their own volume of Cu: PBEsol (360 eV, lengths × 0.9964) and RPBE (360 eV, lengths × 1.0269). Lengths, charges and moments are r²SCAN's. A route is a chain of hops that carries Al on without end, at least partly along the named direction, and its migration barrier is its highest point over that defect's lowest form. A guest and its vacancy or extra atom travel together, within about half the cell's width, so routes on which they part are left out. Each activation energy counts from the lowest state in its own cell, so where the boundary binds the mover it can have a higher one than the crystal and still carry more. An activation energy adds the cost of forming that defect from the lowest state of Al in the same cell, with the host's atoms taken from or given to the perfect crystal.", "known_errors": "In random cases without a gap, a second search, twice as hard and on another potential, changed the easiest direction's value by 0.03 eV on average (2% of the mean value), and by over 0.1 eV in 4 of 32, and the other direction's by 0.02 eV on average (1% of the mean value), and by over 0.1 eV in 3 of 32. In tests, mostly of metals' grain boundaries, a new search in a cell of about twice the area changed the easiest direction's value by 0.15 eV on average (8% of the mean value), and by over 0.1 eV in 7 of 12, and the other direction's by 0.13 eV on average (6% of the mean value), and by over 0.1 eV in 3 of 11. One ordered boundary or interface at 0 K isn't a real one, which is more disordered and has many routes.", "lab_check": "This sort missed its lab check, of activation energies in metals. Differences between guests in one metal were off by 0.41 eV, or 148% of their measured size. Differences between metals' self-diffusion were off by 0.50 eV, or 54% of their measured size. Most guests' measurements are of the triple product, which includes segregation, and were compared with the route's top over the guest in the perfect crystal. The median of three of our higher-energy boundaries stood for a polycrystal. Each was taken in its easiest direction, though a real polycrystal needs the harder ones too.", "clean_boundary": {"method": "r²SCAN", "crystal": "fcc", "sigma": 13, "disorientation_deg": 22.62, "energy_J_m2": 0.842, "excess_volume_A": 0.23, "work_of_separation_J_m2": 3.01, "roomiest_hole_radius_A": 1.97, "roomiest_hole_radius_in_the_bulk_A": 1.79, "repeat_in_coincidence_cells": 1, "found_by": "A search of 3,648 trials on interatomic potentials, ranked by the learned PET-MAD, varied the grains' slide, the boundary's number of atoms and its repeat, at the crystal's composition. r²SCAN relaxed the lowest candidates, and this is the lowest of those that ended soundly, or the simplest that ties with it. Another form lies within 3% of its energy."}, "doubts": ["Some of these results are doubtful; see the notes after them."], "in_the_perfect_crystal": [{"defect": "Al on a site", "searched": {"PET-MAD": {"starts": 5, "forms": 1}, "r²SCAN": {"forms": 1}}, "forms": [{"form": "A", "Al": {"neighbours_A": {"Cu": [2.54, 2.54, 2.54, 2.54, 2.54, 2.54, 2.54, 2.55, 2.55, 2.55, 2.55, 2.55]}, "next_atom_beyond_those_A": 3.58, "Voronoi_volume_A3": 11.7, "from_the_nearest_Cu_site_A": 0.0, "Bader_charge_e": 1.75}, "over_the_lowest_form_eV": {"r²SCAN": 0.0}}], "lowest_form_over_the_lowest_state_of_Al_here_eV": {"r²SCAN": 0.0, "PBEsol": 0.0, "RPBE": 0.0}}, {"defect": "Al in place of Cu, with one Cu vacancy", "searched": {"PET-MAD": {"starts": 20, "forms": 8, "paths": 22}, "r²SCAN": {"forms": 8, "paths": 2, "further_tops_looked_at": 5}}, "forms": [{"form": "A", "Al": {"neighbours_A": {"Cu": [2.51, 2.51, 2.51, 2.51, 2.53, 2.53, 2.57, 2.57, 2.57, 2.57, 2.6]}, "next_atom_beyond_those_A": 3.49, "Voronoi_volume_A3": 12.6, "from_the_nearest_Cu_site_A": 0.07, "Bader_charge_e": 1.7}, "emptiest_Cu_site_before_it_was_emptied": {"neighbours_A": {"Cu": [2.53, 2.53, 2.53, 2.53, 2.53, 2.53, 2.53, 2.53, 2.53, 2.53, 2.53, 2.53]}, "next_atom_beyond_those_A": 3.58, "Voronoi_volume_A3": 11.4}, "nearest_atom_to_that_site_now_A": 2.46, "Al_to_that_A": 2.46, "over_the_lowest_form_eV": {"r²SCAN": 0.0}}, {"form": "B", "Al": {"neighbours_A": {"Cu": [2.54, 2.54, 2.54, 2.54, 2.54, 2.54, 2.54, 2.54, 2.55, 2.55, 2.55, 2.55]}, "next_atom_beyond_those_A": 3.58, "Voronoi_volume_A3": 11.6, "from_the_nearest_Cu_site_A": 0.02, "Bader_charge_e": 1.76}, "emptiest_Cu_site_before_it_was_emptied": {"neighbours_A": {"Cu": [2.53, 2.53, 2.53, 2.53, 2.53, 2.53, 2.53, 2.53, 2.53, 2.53, 2.53, 2.53]}, "next_atom_beyond_those_A": 3.58, "Voronoi_volume_A3": 11.4}, "nearest_atom_to_that_site_now_A": 2.49, "Al_to_that_A": 3.56, "over_the_lowest_form_eV": {"r²SCAN": 0.02}}], "lowest_form_over_the_lowest_state_of_Al_here_eV": {"r²SCAN": 1.13, "PBEsol": 1.2, "RPBE": 0.98}, "main_hops": [{"hop": 1, "between_forms": ["A", "A"], "atoms_that_move_A": [["Al", 2.38]], "Al_at_the_top": {"neighbours_A": {"Cu": [2.35, 2.35, 2.35, 2.35, 2.73, 2.73, 2.73, 2.73]}, "next_atom_beyond_those_A": 3.31, "Voronoi_volume_A3": 14.5, "Bader_charge_e": 1.72}, "top_over_its_two_ends_eV": {"r²SCAN": [0.68, 0.68]}, "top_over_the_lowest_form_eV": {"r²SCAN": 0.68}}, {"hop": 2, "between_forms": ["A", "B"], "atoms_that_move_A": [["Cu", 2.46]], "Cu_at_the_top": {"neighbours_A": {"Cu": [2.33, 2.34, 2.35, 2.35, 2.7, 2.72, 2.74], "Al": [2.7]}, "next_atom_beyond_those_A": 3.3, "Voronoi_volume_A3": 14.4, "Bader_charge_e": 0.02}, "top_over_its_two_ends_eV": {"r²SCAN": [0.76, 0.74]}, "top_over_the_lowest_form_eV": {"r²SCAN": 0.76}}], "lowest_route_in_any_direction": {"hops_in_a_repeat": 7, "repeat_A": 2.53, "highest_hop": 2, "migration_barrier_eV": {"r²SCAN": 0.76, "PBEsol": 0.78, "RPBE": 0.65}}}, {"defect": "Al as an interstitial, or on a site beside an interstitial Cu atom", "not_calculated": "The learned potential put this defect's forms, and any routes that it found, over 1 eV above another's."}], "at_the_boundary": [{"defect": "Al on a site", "searched": {"PET-MAD": {"starts": 26, "forms": 10}, "r²SCAN": {"forms": 2}}, "forms": [{"form": "A", "Al": {"height_A": 0.0, "neighbours_A": {"Cu": [2.66, 2.66, 2.66, 2.66, 2.68, 2.68, 2.68, 2.69, 2.69, 2.69, 2.69, 2.77, 2.77]}, "next_atom_beyond_those_A": 3.58, "Voronoi_volume_A3": 13.7, "from_the_nearest_Cu_site_A": 0.0, "Bader_charge_e": 1.37}, "over_the_lowest_form_eV": {"r²SCAN": 0.0}}], "lowest_form_over_the_lowest_state_of_Al_here_eV": {"r²SCAN": 0.0, "PBEsol": 0.0, "RPBE": 0.0}}, {"defect": "Al in place of Cu, with one Cu vacancy", "searched": {"PET-MAD": {"starts": 207, "forms": 164, "paths": 172}, "r²SCAN": {"forms": 15, "paths": 10, "further_tops_looked_at": 4}}, "forms": [{"form": "A", "Al": {"height_A": 1.28, "neighbours_A": {"Cu": [2.44, 2.51, 2.56, 2.62, 2.65, 2.66, 2.69, 2.77, 2.84, 2.88, 2.91, 2.98, 3.01]}, "next_atom_beyond_those_A": 3.18, "Voronoi_volume_A3": 13.8, "from_the_nearest_Cu_site_A": 0.61, "Bader_charge_e": 1.48}, "emptiest_Cu_site_before_it_was_emptied": {"height_A": 1.13, "neighbours_A": {"Cu": [2.27, 2.36, 2.41, 2.41, 2.45, 2.45, 2.51, 2.51, 2.53, 2.68]}, "next_atom_beyond_those_A": 3.32, "Voronoi_volume_A3": 11.3}, "nearest_atom_to_that_site_now_A": 1.82, "Al_to_that_A": 1.94, "over_the_lowest_form_eV": {"r²SCAN": 0.0}}, {"form": "B", "Al": {"height_A": 0.1, "neighbours_A": {"Cu": [2.53, 2.53, 2.56, 2.56, 2.56, 2.56, 2.56, 2.58, 2.59, 2.59, 2.66, 2.79]}, "next_atom_beyond_those_A": 3.56, "Voronoi_volume_A3": 12.3, "from_the_nearest_Cu_site_A": 0.29, "Bader_charge_e": 1.6}, "emptiest_Cu_site_before_it_was_emptied": {"height_A": 1.13, "neighbours_A": {"Cu": [2.27, 2.36, 2.41, 2.41, 2.45, 2.45, 2.51, 2.51, 2.53, 2.68]}, "next_atom_beyond_those_A": 3.32, "Voronoi_volume_A3": 11.3}, "nearest_atom_to_that_site_now_A": 1.77, "Al_to_that_A": 2.96, "over_the_lowest_form_eV": {"r²SCAN": 0.08}}, {"form": "C", "Al": {"height_A": 0.52, "neighbours_A": {"Cu": [2.44, 2.44, 2.52, 2.52, 2.55, 2.68, 2.71, 2.71, 2.74, 2.74, 2.77]}, "next_atom_beyond_those_A": 3.21, "Voronoi_volume_A3": 13.3, "from_the_nearest_Cu_site_A": 0.64, "Bader_charge_e": 1.51}, "emptiest_Cu_site_before_it_was_emptied": {"height_A": 1.13, "neighbours_A": {"Cu": [2.27, 2.36, 2.41, 2.41, 2.45, 2.45, 2.51, 2.51, 2.53, 2.68]}, "next_atom_beyond_those_A": 3.32, "Voronoi_volume_A3": 11.3}, "nearest_atom_to_that_site_now_A": 1.66, "Al_to_that_A": 1.66, "over_the_lowest_form_eV": {"r²SCAN": 0.12}}, {"form": "D", "Al": {"height_A": 1.18, "neighbours_A": {"Cu": [2.3, 2.34, 2.41, 2.45, 2.47, 2.5, 2.51, 2.53, 2.63, 2.67]}, "next_atom_beyond_those_A": 3.03, "Voronoi_volume_A3": 11.5, "from_the_nearest_Cu_site_A": 0.13, "Bader_charge_e": 1.75}, "emptiest_Cu_site_before_it_was_emptied": {"height_A": 1.13, "neighbours_A": {"Cu": [2.27, 2.36, 2.41, 2.41, 2.45, 2.45, 2.51, 2.51, 2.53, 2.68]}, "next_atom_beyond_those_A": 3.32, "Voronoi_volume_A3": 11.3}, "nearest_atom_to_that_site_now_A": 1.8, "Al_to_that_A": 3.52, "over_the_lowest_form_eV": {"r²SCAN": 0.3}}, {"form": "E", "Al": {"height_A": 1.05, "neighbours_A": {"Cu": [2.3, 2.39, 2.42, 2.45, 2.47, 2.51, 2.53, 2.55, 2.56, 2.58]}, "next_atom_beyond_those_A": 3.29, "Voronoi_volume_A3": 11.6, "from_the_nearest_Cu_site_A": 0.19, "Bader_charge_e": 1.78}, "emptiest_Cu_site_before_it_was_emptied": {"height_A": 1.13, "neighbours_A": {"Cu": [2.27, 2.36, 2.41, 2.41, 2.45, 2.45, 2.51, 2.51, 2.53, 2.68]}, "next_atom_beyond_those_A": 3.32, "Voronoi_volume_A3": 11.3}, "nearest_atom_to_that_site_now_A": 1.77, "Al_to_that_A": 4.15, "over_the_lowest_form_eV": {"r²SCAN": 0.31}}, {"form": "F", "Al": {"height_A": 1.1, "neighbours_A": {"Cu": [2.49, 2.51, 2.52, 2.54, 2.59, 2.62, 2.63, 2.67, 2.69, 2.69, 2.7, 2.72]}, "next_atom_beyond_those_A": 3.25, "Voronoi_volume_A3": 12.9, "from_the_nearest_Cu_site_A": 0.44, "Bader_charge_e": 1.56}, "emptiest_Cu_site_before_it_was_emptied": {"height_A": 0.0, "neighbours_A": {"Cu": [2.47, 2.47, 2.49, 2.49, 2.49, 2.49, 2.51, 2.51, 2.51, 2.51, 2.67]}, "next_atom_beyond_those_A": 3.33, "Voronoi_volume_A3": 11.8}, "nearest_atom_to_that_site_now_A": 1.81, "Al_to_that_A": 2.11, "host_atoms_well_off_their_sites": 2, "over_the_lowest_form_eV": {"r²SCAN": 0.83}}, {"form": "G", "Al": {"height_A": 0.09, "neighbours_A": {"Cu": [2.46, 2.47, 2.47, 2.5, 2.51, 2.57, 2.57, 2.61, 2.63, 2.64]}, "next_atom_beyond_those_A": 3.2, "Voronoi_volume_A3": 13.5, "from_the_nearest_Cu_site_A": 0.21, "Bader_charge_e": 1.68}, "emptiest_Cu_site_before_it_was_emptied": {"height_A": 1.27, "neighbours_A": {"Cu": [2.47, 2.49, 2.49, 2.51, 2.51, 2.53, 2.54, 2.59, 2.62, 2.62, 2.65, 2.65]}, "next_atom_beyond_those_A": 3.49, "Voronoi_volume_A3": 11.8}, "nearest_atom_to_that_site_now_A": 2.3, "Al_to_that_A": 2.3, "over_the_lowest_form_eV": {"r²SCAN": 1.08}}], "lowest_form_over_the_lowest_state_of_Al_here_eV": {"r²SCAN": 0.25, "PBEsol": 0.22, "RPBE": 0.19}, "main_hops": [{"hop": 1, "between_forms": ["A", "D"], "atoms_that_move_A": [["Al", 1.82], ["Cu", 1.82]], "Al_at_the_top": {"height_A": 1.22, "neighbours_A": {"Cu": [2.36, 2.36, 2.42, 2.47, 2.47, 2.49, 2.54, 2.63]}, "next_atom_beyond_those_A": 3.1, "Voronoi_volume_A3": 13.1, "Bader_charge_e": 1.68}, "top_over_its_two_ends_eV": {"r²SCAN": [0.63, 0.33]}, "top_over_the_lowest_form_eV": {"r²SCAN": 0.63}}, {"hop": 2, "between_forms": ["A", "one that isn't listed"], "atoms_that_move_A": [["Cu", 1.62], ["Cu", 0.92]], "Cu_at_the_top": {"height_A": 1.87, "neighbours_A": {"Cu": [2.3, 2.35, 2.36, 2.43, 2.45, 2.65, 2.69, 2.87], "Al": [2.44]}, "next_atom_beyond_those_A": 3.03, "Voronoi_volume_A3": 12.5, "Bader_charge_e": -0.26}, "top_over_the_lowest_form_eV": {"r²SCAN": 0.63}}, {"hop": 3, "between_forms": ["E", "C"], "atoms_that_move_A": [["Cu", 1.98], ["Cu", 1.9]], "Cu_at_the_top": {"height_A": 1.28, "neighbours_A": {"Cu": [2.32, 2.33, 2.43, 2.46, 2.51, 2.54, 2.58], "Al": [2.37]}, "next_atom_beyond_those_A": 3.13, "Voronoi_volume_A3": 12.6, "Bader_charge_e": -0.31}, "top_over_its_two_ends_eV": {"r²SCAN": [0.41, 0.6]}, "top_over_the_lowest_form_eV": {"r²SCAN": 0.72}}, {"hop": 4, "between_forms": ["F", "G"], "atoms_that_move_A": [["Al", 1.93]], "Al_at_the_top": {"height_A": 0.56, "neighbours_A": {"Cu": [2.38, 2.4, 2.47, 2.49, 2.56, 2.6, 2.62, 2.8]}, "next_atom_beyond_those_A": 3.12, "Voronoi_volume_A3": 14.5, "Bader_charge_e": 1.61}, "top_over_its_two_ends_eV": {"r²SCAN": [0.5, 0.24]}, "top_over_the_lowest_form_eV": {"r²SCAN": 1.32}}], "lowest_route_along_[001]": {"hops_in_a_repeat": 8, "repeat_A": {"[001]": 3.58, "[2-30]": 0.0}, "highest_hop": 3, "migration_barrier_eV": {"r²SCAN": 0.72, "PBEsol": 0.76, "RPBE": 0.55}}, "lowest_route_along_[2-30]": {"hops_in_a_repeat": 15, "repeat_A": {"[001]": 1.79, "[2-30]": 6.45}, "highest_hop": 4, "migration_barrier_eV": {"r²SCAN": 1.32, "PBEsol": 1.39, "RPBE": 1.12}}}, {"defect": "Al as an interstitial, or on a site beside an interstitial Cu atom", "searched": {"PET-MAD": {"starts": 144, "forms": 42, "paths": 530}, "r²SCAN": {"forms": 11, "paths": 9, "further_tops_looked_at": 9}}, "forms": [{"form": "A", "Al": {"height_A": 0.0, "neighbours_A": {"Cu": [2.66, 2.66, 2.66, 2.66, 2.67, 2.67, 2.67, 2.67, 2.76, 2.76, 2.76, 2.85, 2.85, 3.27, 3.28]}, "next_atom_beyond_those_A": 3.91, "Voronoi_volume_A3": 13.9, "from_the_nearest_Cu_site_A": 0.05, "Bader_charge_e": 1.33}, "Cu_atom_farthest_off_a_site": {"height_A": 0.0, "neighbours_A": {"Cu": [2.24, 2.24, 2.39, 2.39, 2.48, 2.48, 2.48, 2.48, 2.58, 2.77, 2.77]}, "next_atom_beyond_those_A": 3.41, "Voronoi_volume_A3": 10.8, "from_the_nearest_Cu_site_A": 1.75}, "Al_to_that_A": 5.34, "host_atoms_well_off_their_sites": 1, "over_the_lowest_form_eV": {"r²SCAN": 0.0}}, {"form": "B", "Al": {"height_A": 0.0, "neighbours_A": {"Cu": [2.41, 2.52, 2.52, 2.6, 2.62, 2.62, 2.7, 2.7, 2.76, 2.76, 2.82, 2.82]}, "next_atom_beyond_those_A": 3.22, "Voronoi_volume_A3": 13.2, "from_the_nearest_Cu_site_A": 0.29, "Bader_charge_e": 1.56}, "Cu_atom_farthest_off_a_site": {"height_A": 0.0, "neighbours_A": {"Cu": [2.24, 2.25, 2.39, 2.47, 2.47, 2.5, 2.5, 2.57, 2.78, 2.78], "Al": [2.41]}, "next_atom_beyond_those_A": 3.4, "Voronoi_volume_A3": 10.9, "from_the_nearest_Cu_site_A": 1.75}, "Al_to_that_A": 2.41, "host_atoms_well_off_their_sites": 1, "over_the_lowest_form_eV": {"r²SCAN": 0.06}}, {"form": "C", "Al": {"height_A": 0.0, "neighbours_A": {"Cu": [2.5, 2.5, 2.52, 2.52, 2.52, 2.52, 2.56, 2.56, 2.58, 2.59, 2.61]}, "next_atom_beyond_those_A": 3.36, "Voronoi_volume_A3": 12.3, "from_the_nearest_Cu_site_A": 0.08, "Bader_charge_e": 1.71}, "Cu_atom_farthest_off_a_site": {"height_A": 0.0, "neighbours_A": {"Cu": [2.24, 2.24, 2.39, 2.4, 2.48, 2.48, 2.48, 2.48, 2.59, 2.75, 2.75]}, "next_atom_beyond_those_A": 3.43, "Voronoi_volume_A3": 10.8, "from_the_nearest_Cu_site_A": 1.75}, "Al_to_that_A": 4.16, "host_atoms_well_off_their_sites": 1, "over_the_lowest_form_eV": {"r²SCAN": 0.2}}, {"form": "D", "Al": {"height_A": 0.0, "neighbours_A": {"Cu": [2.49, 2.49, 2.49, 2.5, 2.52, 2.52, 2.55, 2.55, 2.55, 2.55, 2.61, 2.76]}, "next_atom_beyond_those_A": 3.53, "Voronoi_volume_A3": 11.6, "from_the_nearest_Cu_site_A": 0.03, "Bader_charge_e": 1.77}, "Cu_atom_farthest_off_a_site": {"height_A": 0.0, "neighbours_A": {"Cu": [2.24, 2.24, 2.39, 2.39, 2.5, 2.5, 2.5, 2.5, 2.75, 2.75], "Al": [2.61]}, "next_atom_beyond_those_A": 3.43, "Voronoi_volume_A3": 10.9, "from_the_nearest_Cu_site_A": 1.75}, "Al_to_that_A": 2.61, "host_atoms_well_off_their_sites": 1, "over_the_lowest_form_eV": {"r²SCAN": 0.28}}, {"form": "E", "Al": {"height_A": 0.0, "neighbours_A": {"Cu": [2.27, 2.27, 2.42, 2.42, 2.51, 2.52, 2.52, 2.52, 2.64, 2.71, 2.71]}, "next_atom_beyond_those_A": 3.46, "Voronoi_volume_A3": 11.1, "from_the_nearest_Cu_site_A": 1.74, "Bader_charge_e": 1.78}, "over_the_lowest_form_eV": {"r²SCAN": 0.39}}, {"form": "F", "Al": {"height_A": 0.1, "neighbours_A": {"Cu": [2.3, 2.34, 2.38, 2.41, 2.43, 2.43, 2.49, 2.54, 2.66, 2.7, 2.88]}, "next_atom_beyond_those_A": 3.41, "Voronoi_volume_A3": 11.3, "from_the_nearest_Cu_site_A": 1.49, "Bader_charge_e": 1.85}, "Cu_atom_farthest_off_a_site": {"height_A": 0.26, "neighbours_A": {"Cu": [2.4, 2.41, 2.42, 2.43, 2.44, 2.53, 2.58, 2.59, 2.61, 2.68, 2.97]}, "next_atom_beyond_those_A": 3.3, "Voronoi_volume_A3": 12.2, "from_the_nearest_Cu_site_A": 1.49}, "Al_to_that_A": 4.23, "host_atoms_well_off_their_sites": 3, "over_the_lowest_form_eV": {"r²SCAN": 1.2}}], "lowest_form_over_the_lowest_state_of_Al_here_eV": {"r²SCAN": 0.28, "PBEsol": 0.28, "RPBE": 0.26}, "main_hops": [{"hop": 1, "between_forms": ["E", "B"], "atoms_that_move_A": [["Cu", 1.87], ["Al", 1.86]], "Al_at_the_top": {"height_A": 0.0, "neighbours_A": {"Cu": [2.31, 2.31, 2.32, 2.44, 2.44, 2.53, 2.53, 2.54]}, "next_atom_beyond_those_A": 3.04, "Voronoi_volume_A3": 12.2, "Bader_charge_e": 1.79}, "top_over_its_two_ends_eV": {"r²SCAN": [0.4, 0.73]}, "top_over_the_lowest_form_eV": {"r²SCAN": 0.79}}, {"hop": 2, "between_forms": ["B", "B"], "atoms_that_move_A": [["Cu", 2.48], ["Cu", 2.48]], "Cu_at_the_top": {"height_A": 0.19, "neighbours_A": {"Cu": [2.25, 2.33, 2.34, 2.35, 2.44, 2.47, 2.57, 2.6, 2.65], "Al": [2.48]}, "next_atom_beyond_those_A": 3.33, "Voronoi_volume_A3": 11.2, "Bader_charge_e": -0.28}, "top_over_its_two_ends_eV": {"r²SCAN": [0.95, 0.95]}, "top_over_the_lowest_form_eV": {"r²SCAN": 1.01}}, {"hop": 3, "between_forms": ["E", "F"], "atoms_that_move_A": [["Cu", 1.65], ["Al", 1.23], ["Cu", 1.1], ["Cu", 1.0]], "Al_at_the_top": {"height_A": 0.07, "neighbours_A": {"Cu": [2.3, 2.32, 2.35, 2.37, 2.38, 2.42, 2.43, 2.59, 2.62, 2.71, 2.73]}, "next_atom_beyond_those_A": 3.57, "Voronoi_volume_A3": 10.8, "Bader_charge_e": 1.87}, "top_over_its_two_ends_eV": {"r²SCAN": [0.81, 0.0]}, "top_over_the_lowest_form_eV": {"r²SCAN": 1.2}}, {"hop": 4, "between_forms": ["F", "C"], "atoms_that_move_A": [["Cu", 1.73], ["Cu", 1.7], ["Al", 1.56], ["Cu", 1.05], ["Cu", 0.83]], "Al_at_the_top": {"height_A": 0.09, "neighbours_A": {"Cu": [2.32, 2.41, 2.42, 2.43, 2.45, 2.47, 2.5, 2.53, 2.54]}, "next_atom_beyond_those_A": 3.0, "Voronoi_volume_A3": 11.8, "Bader_charge_e": 1.84}, "top_over_its_two_ends_eV": {"r²SCAN": [0.02, 1.02]}, "top_over_the_lowest_form_eV": {"r²SCAN": 1.22}}, {"hop": 5, "between_forms": ["D", "C"], "atoms_that_move_A": [["Cu", 2.52], ["Cu", 2.51], ["Cu", 2.39], ["Cu", 1.81], ["Cu", 1.78]], "Cu_at_the_top": {"height_A": 2.53, "neighbours_A": {"Cu": [2.37, 2.39, 2.41, 2.42, 2.42, 2.44, 2.51, 2.75, 2.81, 2.88], "Al": [2.65]}, "next_atom_beyond_those_A": 3.38, "Voronoi_volume_A3": 11.8, "Bader_charge_e": -0.11}, "top_over_its_two_ends_eV": {"r²SCAN": [1.04, 1.12]}, "top_over_the_lowest_form_eV": {"r²SCAN": 1.32}}], "lowest_route_along_[001]": {"hops_in_a_repeat": 3, "repeat_A": {"[001]": 3.58, "[2-30]": 0.0}, "highest_hop": 2, "migration_barrier_eV": {"r²SCAN": 1.01, "PBEsol": 1.02, "RPBE": 0.82}}, "lowest_route_along_[2-30]": {"hops_in_a_repeat": 6, "repeat_A": {"[001]": 1.79, "[2-30]": 6.45}, "highest_hop": 5, "migration_barrier_eV": {"r²SCAN": 1.32, "PBEsol": 1.37, "RPBE": 1.09}}}], "result": {"in the perfect crystal": {"carried_in_r²SCAN_by": "Al in place of Cu, with one Cu vacancy", "activation_energy_eV": {"r²SCAN": 1.88, "PBEsol": 1.98, "RPBE": 1.63}}, "along [001]": {"carried_in_r²SCAN_by": "Al in place of Cu, with one Cu vacancy", "activation_energy_eV": {"r²SCAN": 0.97, "PBEsol": 0.99, "RPBE": 0.74}}, "along [2-30]": {"carried_in_r²SCAN_by": "Al in place of Cu, with one Cu vacancy", "activation_energy_eV": {"r²SCAN": 1.57, "PBEsol": 1.61, "RPBE": 1.31}}, "segregation_energy_eV_negative_if_bound": {"r²SCAN": -0.2, "PBEsol": -0.24, "RPBE": -0.12}, "easiest_top_over_the_lowest_state_in_the_perfect_crystal_eV": {"r²SCAN": 0.76, "PBEsol": 0.74, "RPBE": 0.62}, "easiest_direction_less_the_perfect_crystal_eV": {"r²SCAN": -0.92, "PBEsol": -1.0, "RPBE": -0.9}, "agreement": "The methods agree on the sign. In r²SCAN, PBEsol and RPBE the activation energy is lower along the boundary. They span 0.10 eV, or 10% of the largest.", "with_the_segregation_energy_counted": {"about": "That difference plus the segregation energy is the change in the activation energy of the flux of Al, while it's dilute and in equilibrium with the perfect crystal. A strongly bound one soon fills its sites, and then gains less.", "easiest_direction_less_the_perfect_crystal_eV": {"r²SCAN": -1.12, "PBEsol": -1.24, "RPBE": -1.02}, "agreement": "The methods agree on the sign. In r²SCAN, PBEsol and RPBE that flux has a lower activation energy along the boundary. They span 0.22 eV, or 18% of the largest."}, "second_code": "On the same structures and the relaxations' k-points, r²SCAN gives the easiest route a migration barrier of 0.70 eV in our DFT code and 0.68 eV in VASP, 3% apart.", "log10_rates": {"about": "The common logarithm of (kT/h) exp(−E/kT), per second, with that activation energy as E. The prefactor is assumed, and entropies and correlation are left out, so it may be off by a few powers of ten.", "at_100_C": {"easiest direction": {"r²SCAN": -0.2, "PBEsol": -0.5, "RPBE": 2.9, "spread": 3.4}, "perfect crystal": {"r²SCAN": -12.5, "PBEsol": -13.9, "RPBE": -9.1, "spread": 4.8}}, "at_400_C": {"easiest direction": {"r²SCAN": 5.9, "PBEsol": 5.7, "RPBE": 7.6, "spread": 1.9}, "perfect crystal": {"r²SCAN": -0.9, "PBEsol": -1.7, "RPBE": 0.9, "spread": 2.6}}}}, "structures": {"of": "Al in place of Cu, with one Cu vacancy, at the boundary, relaxed in r²SCAN", "cell_A": [[5.3635, 6.4461, 0.0], [-5.3635, 6.4461, 0.0], [0.0, 0.0, 25.2424]], "boundary_at_z_A": 12.62, "symbols": "Cu Cu Cu Cu Cu Cu Cu Cu Cu Cu Cu Cu Cu Cu Cu Cu Cu Cu Cu Cu Cu Cu Cu Cu Cu Cu Cu Cu Cu Cu Cu Cu Cu Cu Cu Cu Cu Cu Cu Cu Cu Cu Cu Cu Cu Cu Cu Cu Cu Cu Cu Cu Cu Cu Cu Cu Cu Cu Cu Cu Cu Cu Cu Cu Cu Cu Cu Cu Cu Cu Cu Cu Cu Cu Cu Cu Cu Cu Cu Cu Cu Cu Cu Cu Cu Cu Cu Cu Cu Cu Cu Cu Cu Cu Cu Cu Cu Cu Cu Cu Cu Cu Cu Cu Cu Cu Cu Cu Cu Cu Cu Cu Cu Cu Cu Cu Cu Cu Cu Cu Cu Cu Cu Cu Cu Cu Cu Cu Cu Cu Cu Cu Cu Cu Cu Cu Cu Cu Cu Cu Cu Cu Cu Cu Cu Cu Cu Cu Al", "lowest_form_A": [[-0.0, 8.95, 0.0], [1.79, 12.72, 0.0], [-0.0, 11.37, 1.13], [1.79, 7.45, 1.27], [1.79, 9.88, 1.74], [1.79, 9.88, 23.51], [1.79, 7.45, 23.97], [-0.0, 11.37, 24.11], [1.79, 2.5, 0.0], [3.58, 6.27, 0.0], [1.79, 4.93, 1.13], [3.58, 1.01, 1.27], [3.58, 3.43, 1.74], [3.58, 3.43, 23.51], [3.58, 1.01, 23.97], [1.79, 4.93, 24.11], [3.58, 8.95, 0.0], [5.36, 12.72, 0.0], [3.58, 11.37, 1.13], [5.36, 7.45, 1.27], [5.36, 9.88, 1.74], [5.36, 9.88, 23.51], [5.36, 7.45, 23.97], [3.58, 11.37, 24.11], [1.79, 12.39, 2.46], [0.0, 8.44, 2.72], [0.0, 10.85, 3.45], [1.79, 6.93, 3.83], [1.79, 9.38, 4.31], [1.79, 11.86, 4.9], [0.01, 7.9, 5.28], [0.01, 10.35, 5.88], [-1.78, 6.4, 6.33], [1.79, 8.87, 6.82], [1.78, 11.34, 7.38], [0.03, 7.37, 7.75], [0.04, 9.84, 8.41], [-0.0, 12.32, 8.82], [1.79, 8.36, 9.35], [1.79, 10.84, 9.94], [0.02, 6.88, 10.17], [0.03, 11.88, 11.37], [0.01, 6.7, 12.56], [1.81, 10.69, 12.77], [1.82, 8.16, 13.3], [-0.01, 12.05, 13.91], [0.06, 9.59, 14.28], [0.08, 7.08, 14.98], [1.8, 11.05, 15.36], [1.8, 8.57, 15.89], [-0.03, 12.5, 16.41], [0.02, 10.03, 16.86], [0.04, 7.54, 17.44], [1.79, 11.5, 17.86], [1.79, 9.01, 18.41], [-1.77, 6.52, 18.9], [0.01, 10.47, 19.36], [0.01, 8.0, 19.95], [1.79, 11.96, 20.34], [1.79, 9.45, 20.93], [1.79, 7.0, 21.41], [0.0, 10.91, 21.79], [0.0, 8.47, 22.51], [1.79, 12.42, 22.79], [3.58, 5.94, 2.46], [1.79, 1.99, 2.72], [1.78, 4.4, 3.45], [3.58, 0.49, 3.83], [3.58, 2.93, 4.29], [3.58, 5.4, 4.9], [1.78, 1.46, 5.27], [1.78, 3.9, 5.89], [-0.02, -0.05, 6.33], [3.59, 2.43, 6.76], [3.59, 4.86, 7.4], [1.78, 0.94, 7.72], [1.78, 3.4, 8.38], [1.78, 5.82, 8.83], [3.58, 1.94, 9.14], [3.65, 4.31, 9.99], [1.78, 0.48, 10.16], [1.76, 3.0, 10.93], [1.78, 5.44, 11.34], [3.6, 1.57, 11.43], [1.79, 0.35, 12.61], [3.58, 4.03, 12.62], [3.61, 1.66, 13.71], [1.78, 5.56, 13.86], [1.78, 3.12, 14.32], [1.79, 0.64, 15.04], [3.58, 4.54, 15.3], [3.61, 2.12, 16.02], [1.79, 6.02, 16.41], [1.79, 3.56, 16.87], [1.79, 1.1, 17.47], [3.58, 5.02, 17.86], [3.59, 2.56, 18.45], [-0.01, 0.08, 18.9], [1.79, 4.01, 19.36], [1.79, 1.56, 19.96], [3.58, 5.5, 20.34], [3.58, 3.0, 20.94], [3.58, 0.55, 21.41], [1.79, 4.46, 21.79], [1.79, 2.03, 22.51], [3.58, 5.97, 22.79], [5.36, 12.39, 2.46], [3.57, 8.44, 2.72], [3.57, 10.86, 3.45], [5.36, 6.94, 3.83], [5.35, 9.38, 4.29], [5.36, 11.85, 4.9], [3.56, 7.9, 5.28], [3.56, 10.36, 5.88], [1.79, 6.37, 6.33], [5.34, 8.88, 6.77], [5.34, 11.31, 7.4], [3.54, 7.37, 7.76], [3.53, 9.85, 8.4], [3.57, 12.32, 8.82], [5.33, 8.39, 9.15], [5.26, 10.77, 9.99], [3.55, 6.86, 10.18], [3.25, 9.26, 11.29], [3.55, 11.9, 11.36], [5.3, 8.0, 11.44], [3.57, 6.66, 12.56], [5.33, 10.48, 12.62], [5.32, 8.1, 13.7], [3.6, 12.06, 13.91], [3.54, 9.6, 14.3], [3.51, 7.07, 14.98], [5.37, 11.0, 15.32], [5.34, 8.57, 16.02], [3.61, 12.51, 16.41], [3.56, 10.03, 16.87], [3.55, 7.54, 17.44], [5.37, 11.47, 17.86], [5.35, 9.01, 18.45], [1.79, 6.51, 18.91], [3.57, 10.47, 19.36], [3.57, 8.0, 19.95], [5.37, 11.94, 20.34], [5.36, 9.45, 20.94], [5.36, 7.0, 21.41], [3.57, 10.91, 21.79], [3.57, 8.47, 22.51], [5.36, 12.41, 22.79], [0.34, 9.25, 11.34]], "top_of_the_easiest_route_A": [[0.0, 8.95, 0.0], [1.79, 12.72, 0.0], [0.0, 11.37, 1.13], [1.79, 7.45, 1.27], [1.79, 9.88, 1.74], [1.79, 9.88, 23.51], [1.79, 7.45, 23.97], [0.0, 11.37, 24.11], [1.79, 2.5, 0.0], [3.58, 6.27, 0.0], [1.79, 4.93, 1.13], [3.58, 1.01, 1.27], [3.58, 3.43, 1.74], [3.58, 3.43, 23.51], [3.58, 1.01, 23.97], [1.79, 4.93, 24.11], [3.58, 8.95, 0.0], [5.36, 12.72, 0.0], [3.58, 11.37, 1.13], [5.36, 7.45, 1.27], [5.36, 9.88, 1.74], [5.36, 9.88, 23.51], [5.36, 7.45, 23.97], [3.58, 11.37, 24.11], [1.79, 12.42, 2.46], [-0.0, 8.48, 2.73], [-0.0, 10.91, 3.46], [1.79, 7.0, 3.83], [1.78, 9.46, 4.31], [1.78, 11.96, 4.9], [-0.0, 8.01, 5.3], [-0.0, 10.48, 5.9], [-1.79, 6.53, 6.33], [1.78, 9.02, 6.82], [1.78, 11.49, 7.38], [-0.01, 7.56, 7.8], [-0.01, 10.03, 8.41], [0.01, 12.5, 8.83], [1.79, 8.59, 9.29], [1.79, 11.02, 9.92], [-0.02, 7.14, 10.26], [-0.03, 9.59, 11.04], [0.0, 12.04, 11.35], [-0.02, 6.82, 12.71], [1.93, 10.61, 12.5], [1.21, 8.76, 13.9], [0.0, 11.64, 13.86], [-1.1, 8.86, 13.87], [-0.01, 6.92, 15.1], [1.84, 10.78, 15.3], [1.84, 8.34, 16.11], [0.0, 12.29, 16.36], [-0.01, 9.82, 16.78], [-0.01, 7.38, 17.52], [1.77, 11.3, 17.84], [1.79, 8.87, 18.48], [-1.79, 6.38, 18.93], [-0.0, 10.33, 19.35], [-0.0, 7.89, 19.98], [1.78, 11.84, 20.34], [1.79, 9.37, 20.95], [1.79, 6.93, 21.42], [-0.0, 10.85, 21.79], [0.0, 8.43, 22.52], [1.79, 12.38, 22.78], [3.58, 5.97, 2.46], [1.79, 2.03, 2.73], [1.79, 4.47, 3.45], [3.58, 0.56, 3.83], [3.58, 3.01, 4.31], [3.58, 5.52, 4.9], [1.79, 1.57, 5.29], [1.8, 4.04, 5.88], [0.0, 0.09, 6.34], [3.58, 2.57, 6.83], [3.58, 5.06, 7.38], [1.8, 1.1, 7.79], [1.8, 3.6, 8.35], [1.78, 6.08, 8.82], [3.56, 2.14, 9.32], [3.57, 4.59, 9.91], [1.8, 0.63, 10.24], [1.75, 3.16, 10.87], [1.72, 5.62, 11.34], [3.47, 1.7, 11.75], [1.81, 0.2, 12.67], [3.42, 4.18, 12.48], [1.72, 5.49, 13.9], [1.82, 2.88, 14.14], [1.87, 0.4, 15.07], [3.51, 4.36, 15.29], [3.52, 1.9, 16.05], [1.76, 5.84, 16.45], [1.78, 3.39, 16.87], [1.78, 0.9, 17.5], [3.59, 4.86, 17.84], [3.57, 2.42, 18.46], [0.0, -0.08, 18.92], [1.8, 3.9, 19.37], [1.79, 1.44, 19.98], [3.58, 5.4, 20.34], [3.58, 2.92, 20.95], [3.57, 0.48, 21.42], [1.79, 4.4, 21.8], [1.79, 1.99, 22.52], [3.58, 5.94, 22.78], [5.36, 12.42, 2.45], [3.57, 8.48, 2.73], [3.57, 10.91, 3.45], [5.36, 7.01, 3.83], [5.36, 9.46, 4.3], [5.36, 11.96, 4.89], [3.58, 8.01, 5.29], [3.57, 10.48, 5.88], [1.79, 6.54, 6.33], [5.37, 9.03, 6.79], [5.37, 11.5, 7.36], [3.57, 7.56, 7.78], [3.58, 10.04, 8.34], [3.58, 12.51, 8.83], [5.37, 8.58, 9.24], [5.37, 11.05, 9.86], [3.58, 7.08, 10.23], [3.63, 9.62, 10.86], [3.64, 12.07, 11.34], [5.37, 8.12, 11.6], [3.57, 6.65, 12.68], [5.37, 10.52, 12.59], [5.38, 7.74, 13.84], [3.64, 11.9, 13.9], [3.59, 9.34, 14.16], [3.5, 6.87, 15.08], [5.38, 10.78, 15.3], [5.37, 8.38, 16.06], [3.6, 12.28, 16.45], [3.6, 9.84, 16.87], [3.6, 7.35, 17.51], [5.37, 11.31, 17.88], [5.37, 8.86, 18.48], [1.79, 6.38, 18.92], [3.57, 10.35, 19.37], [3.58, 7.89, 19.98], [5.36, 11.85, 20.35], [5.37, 9.38, 20.95], [5.36, 6.93, 21.42], [3.57, 10.85, 21.8], [3.58, 8.44, 22.52], [5.36, 12.38, 22.78], [1.88, 8.14, 11.72]]}, "notes_on_the_results": {"doubts": ["For Al as an interstitial, or on a site beside an interstitial Cu atom, at the boundary: its highest hop along [2-30] moves 5 atoms at once, by 11.0 Å in all, in a cell only 8.4 Å wide, so its barrier may depend on that width."]}, "run_times": ["search for forms and paths on the learned potential PET-MAD, 24 runs (107 to 151 atoms): 2 to 5,005 s each on 8 vCPUs (AMD EPYC, AMD EPYC 9755, Intel Xeon).", "search for forms and paths on the learned potential PET-MAD, 3 runs (149 to 151 atoms): 83 to 2,313 s each on 16 vCPUs (AMD EPYC, AMD EPYC 9755, Intel Xeon).", "r²SCAN relaxations of forms, paths and saddles in our DFT code, 54 runs (149 to 151 atoms): 134 to 2,985 s each on 16 vCPUs (AMD EPYC, Intel Xeon).", "r²SCAN single point, with a search for lower electronic states, in our DFT code, 24 runs (107 to 151 atoms): 43 to 69 s each on one H100.", "PBEsol stresses of the perfect crystal, for its lattice, in our DFT code (1 atoms): 4 s on 16 vCPUs (AMD EPYC).", "PBEsol single point, with a search for lower electronic states, in our DFT code, 7 runs (149 to 151 atoms): 22 to 37 s each on one H100.", "RPBE stresses of the perfect crystal, for its lattice, in our DFT code (1 atoms): 5 s on 16 vCPUs (AMD EPYC).", "RPBE single point, with a search for lower electronic states, in our DFT code, 7 runs (149 to 151 atoms): 23 to 34 s each on one H100.", "r²SCAN relaxations of forms, paths and saddles in our DFT code, 3 runs (151 atoms): 9 to 33 s each on one H100.", "force constants on the learned potential PET-MAD, from which DFT's optimiser starts, 2 runs (151 atoms): 47 to 74 s each on 8 vCPUs (AMD EPYC 9755).", "r²SCAN single point, with a search for lower electronic states, in our DFT code, 5 runs (107 to 150 atoms): 30 to 49 s each on one H200.", "PBEsol single point, with a search for lower electronic states, in our DFT code (150 atoms): 27 s on one H200.", "RPBE single point, with a search for lower electronic states, in our DFT code (150 atoms): 25 s on one H200.", "r²SCAN relaxations of forms, paths and saddles in our DFT code, 8 runs (107 to 108 atoms): 97 to 443 s each on 8 vCPUs (AMD EPYC).", "PBEsol single point, with a search for lower electronic states, in our DFT code, 5 runs (107 to 108 atoms): 311 to 351 s each on 8 vCPUs (AMD EPYC).", "RPBE single point, with a search for lower electronic states, in our DFT code, 5 runs (107 to 108 atoms): 339 to 349 s each on 8 vCPUs (AMD EPYC).", "r²SCAN single point, with a search for lower electronic states, in our DFT code (108 atoms): 371 s on 16 vCPUs (AMD EPYC)."]}